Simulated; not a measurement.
{"formula": "La5CoSn2", "space_group": "Pbam", "property": "a calculation that gave no result", "of": {"calculation": "a Mössbauer calculation", "settings": {"element": "Sn"}}, "method": {"name": "a Mössbauer calculation, for the crystal as relaxed in r²SCAN", "program": "dft"}, "notes": ["The remaining notes are on the crystal's structure and ground state.", "r²SCAN can give a metal moments that are too large, or that the real one lacks, and can choose the wrong order."], "structure": {"cell": {"a": 8.409, "b": 12.485, "c": 4.838}, "sites": [["La", "2a", 0, 0, 0], ["La", "4g", 0.1163, 0.3116, 0], ["La", "4h", 0.194, 0.5661, 0.5], ["Co", "2c", 0, 0.5, 0], ["Sn", "4h", 0.089, 0.8287, 0.5]], "relaxed_in": "r²SCAN", "starting_structure": "a guess, made by putting other elements into another crystal's structure, and relaxing or resizing it with learned potentials"}, "ground_state": {"method": "r²SCAN", "program": "dft", "energy_above_hull_meV_per_atom": 0, "magnetic_order": "antiferromagnetic"}, "notes_on_the_results": {"notes": ["The electrons settled in another state when they were calculated again."]}, "run_times": {"this_calculation": ["r²SCAN single point with electric field gradients, 3 runs (32 atoms, spin-polarised): from 19 min (60 k-points) to 46 min (96 k-points) on 16 vCPUs (AMD EPYC), summing to 89 min."]}}